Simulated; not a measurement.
{"material": "R-3m Bi(01-12) on Pnna SnWO₄(110)", "family": "metals on semiconductors and insulators", "design": {"substrate": "SnWO4", "film": "Bi", "fit": 1}, "method": "One abrupt interface between two stoichiometric slabs in vacuum, at 0 K, with the film strained to the substrate. Indices are on the axes of each space group's standard setting. Each crystal was relaxed beforehand in r²SCAN+rVV10 in VASP. The learned potential PET-MAD ranked its faces and endings, and with D3 chose the arrangement, and but for magnetic metals and some other magnets set the film's thinning and inner displacements and each slab's far face, which DFT holds as they are. r²SCAN+rVV10 in our DFT code (PAW, 480 eV, dipole correction) relaxed up to 6 Å on each side of the interface, and the same atoms of each slab alone, for up to three pairs of endings. The values are those of the pair with the highest work of separation less the cost of its two cuts, which is the potential's less what the bare slabs gain in DFT. Band edges are those of the unstrained bulk crystals in HSE06, plus any spin–orbit shift from r²SCAN in VASP, lined up by the atoms' potentials in each slab's middle, and followed to the interface along any field there.", "check_against_measurements": {"summary": "The barriers were compared with published measurements on 249 pairs, whatever face was measured and with a pair's two barriers related by its measured gap, and were 0.45 eV off for electrons and 0.53 for holes (root mean square), with the largest misses on wide gaps. Their differences between two substrates under one metal beat predicting none, though for electrons only narrowly without the gaps of over 5 eV, but those between two metals on one substrate didn't: they were 0.44 eV off against 0.38, though 70% of those measured at 0.2 eV or more had the right sign. The works were compared with those of 62 pairs, mostly from liquid drops on ceramics or glass and then raised by 28% (the median by which the solid metals' calculated surface energies exceed their liquids' measured surface tensions), and were 0.76 J/m² too high on average, most of all on nitrides, SiC and diamond, and their differences were worse than predicting none (1.04 against 0.54 J/m²). The dipole is unchecked. Where two metals' barriers were calculated to differ by 0.65 eV or more, the measured difference was typically a third of that, so a ranking of metals is the calculation's, and may not hold in real contacts. The 25 electron barriers that were calculated at 0.6 eV or less, with 1.5 eV or more for holes, were 0.5 eV too low on average. About a fifth of the library was added after this comparison: most of its magnets, ordered alloys and semimetals, every crystal of over 24 atoms, and those with Pr, Nd or a noble gas. Eleven electron barriers with those metals, seven of them Cr's, were then 0.77 eV off, or 0.43 without Cr on BN, which was 2.2 eV too low. Three more were stopped unfinished.", "properties": {"electron barrier": {"bar": "missed, with an error in a change of substrate of 0.63 eV, against a bar of 0.40 and 1.31 for predicting no change", "least_change_taken_as_resolved": "0.65 eV"}, "hole barrier": {"bar": "missed, with an error in a change of substrate of 0.80 eV, against a bar of 0.40 and 1.71 for predicting no change", "least_change_taken_as_resolved": "0.8 eV"}}, "failed": {"a barrier's change between two metals on one substrate": "an error of 0.44 eV, against a bar of 0.40 and 0.38 for predicting no change", "work of separation": "an error in a change of 1.04 J/m², against a bar of 0.45 and 0.54 for predicting no change"}}, "known_limit": "Against measurements of liquid metals on crystals with a gap, this method's works of separation did worse than predicting no change. They are those of ideal, clean faces, and can be many times the measured ones, above all on diamond, SiC and nitrides.", "warnings": ["So thin a slab of Bi(01-12) tends to pair its four planes into two bilayers, and then lacks the bulk's interior.", "Nothing tests how far the two crystals would react in time, or whether this interface could be grown. Other faces, endings or oxygen contents can give very different values."], "caution": "Some of these results are doubtful; see the notes after them.", "substrate": {"formula": "SnWO4", "space_group": "Pnna", "lattice_lengths_A": [5.564, 11.667, 4.98], "face": "(110)", "cells_in_the_ending": 1, "outer_planes_before_relaxing": "SnO, O at 0.6 Å, WO at 1.1 Å, O₂ at 1.5 Å (the cut goes through a plane of Sn₂O₂, and leaves it partly filled, with SnO)", "on_the_relaxed_bare_face": "each element's outermost atom lies at a depth of 0.0 Å for O, 0.3 Å for Sn and 1.5 Å for W", "hse06_gap_eV": 1.78, "r2scan_rvv10_gap_without_spin_orbit_coupling_eV": 1.25, "spin_orbit_coupling_included": true, "bare_ionisation_energy_eV": 6.47, "bare_electron_affinity_eV": 4.69}, "film": {"formula": "Bi", "space_group": "R-3m", "lattice_lengths_A": [4.524, 4.524, 12.052], "face": "(01-12)", "cells_in_the_ending": 1, "outer_planes_before_relaxing": "Bi₂, Bi₂ at 3.4 Å", "note": "The lattice lengths are the unstrained crystal's, and the bare levels the strained film's.", "bare_work_function_eV": 3.96}, "fit": "3 cells of Bi(01-12) on 1 of SnWO₄(110), with [01-1-1] along [001], in 64.4 Å² and 132 atoms; the film is strained by +3.9% and −4.8% in the plane and +0.0% along its normal", "values": {"electron_barrier_eV": 0.15, "hole_barrier_eV": 1.63, "work_of_separation_J_per_m2": 0.39, "shortest_distance_across_A": 3.17, "interface_dipole_eV": -0.88}, "standard_errors": {"electron_barrier_eV": 0.2, "hole_barrier_eV": 0.2, "interface_dipole_eV": 0.2}, "definitions": {"electron_barrier_eV": "The substrate's conduction edge less the Fermi level.", "hole_barrier_eV": "The Fermi level less the substrate's valence edge.", "work_of_separation_J_per_m2": "The energy to part the interface into two relaxed slabs, with the film still strained.", "shortest_distance_across_A": "The shortest distance between an atom of the substrate and one of the film.", "interface_dipole_eV": "How far joining raises the film's levels against the substrate's, from where a common vacuum level puts them.", "standard_errors": "Rough allowances for tied endings, a field in a slab, charge in r²SCAN's bands or a semimetal's gap on the k-mesh. They aren't statistical, and leave out the method's own error."}, "search": ["the learned potential PET-MAD, with D3's dispersion, relaxed 48 placings of 3 pairs of endings, and has a work of separation of 0.38 J/m² for this one", "SnWO₄ ends, before relaxing and in one cell of its face, in SnO, O at 0.6 Å, WO at 1.1 Å, O₂ at 1.5 Å (the cut goes through a plane of Sn₂O₂, and leaves it partly filled, with SnO)", "Bi ends, before relaxing and in one cell of its face, in Bi₂, Bi₂ at 3.4 Å"], "other_endings": ["in the same DFT with SnWO₄ ending in Sn, O at 0.4 Å, O at 0.9 Å, O at 1.3 Å (the cut goes through a plane of Sn₂O₂, and leaves it partly filled, with Sn), which ranks 0.11 J/m² behind: electron barrier 0.06 eV, hole barrier 1.71 eV, dipole −0.74 eV and work of separation 0.29 J/m², with a bare ionisation energy of 6.42 eV for SnWO₄ and Bi–O nearest across (its joined cell's furthest atom, of Sn, moved 1.21 Å; less sure, for charge in r²SCAN's own bands and a rearranged joined cell)", "in the same DFT with SnWO₄ ending in O, W at 1.0 Å, O at 1.5 Å, O at 1.9 Å (the cut goes through a plane of Sn₂O₂, and leaves it partly filled, with O), which ranks 0.15 J/m² behind: electron barrier 0.09 eV, hole barrier 1.69 eV, dipole −1.53 eV and work of separation 0.21 J/m², with a bare ionisation energy of 7.19 eV for SnWO₄ and Bi–O nearest across (its joined cell's furthest atom, of O, moved 1.11 Å; less sure, for charge in r²SCAN's own bands)"], "bonding": "shortest distance across 3.17 Å (Bi–O, the film's atom first); contacts within 1.17 times their covalent radii and 0.7 Å of both atoms' shortest: Bi–Sn 1.6 per nm² at 3.20 Å", "structure": {"cell_A": [[4.98, 0.0, 0.0], [0.0, 12.926, 0.0], [0.0, 0.0, 50.4]], "symbols": "O Sn O W O O O O W O O Sn Sn O O W O O O O W O O Sn Sn O O W O O O O W O O Sn Sn O O W O O O O W O O Sn Sn O O W O O O O W O O Sn Sn O O W O O O O W O O Sn Sn O O W O O O O W O O Sn Sn O O W O O O O W O O Sn Sn O O W O O O O W O Sn O Bi Bi Bi Bi Bi Bi Bi Bi Bi Bi Bi Bi Bi Bi Bi Bi Bi Bi Bi Bi Bi Bi Bi Bi", "substrate_atoms": 108, "positions_from_the_learned_potential_A": [[4.63, 11.83, 7.67], [1.37, 10.03, 8.26], [4.54, 6.39, 8.67], [3.83, 12.74, 8.93], [1.85, 7.84, 8.69], [3.27, 1.35, 8.36], [1.91, 4.91, 9.1], [2.41, 11.7, 9.49], [1.03, 6.47, 9.51], [0.02, 0.12, 10.27], [0.46, 10.37, 10.22], [3.87, 8.92, 10.79], [1.39, 3.18, 10.13], [0.46, 7.53, 11.01], [0.18, 4.87, 11.06], [1.28, 11.81, 11.35], [2.71, 6.11, 11.34], [2.17, 0.42, 11.64], [2.92, 3.37, 11.72], [2.51, 10.71, 12.14], [3.77, 5.01, 12.21], [0.06, 11.78, 12.64], [4.51, 9.22, 12.83], [1.17, 7.69, 13.1], [3.56, 1.48, 12.95], [4.53, 6.3, 13.37], [4.95, 3.7, 13.49], [3.73, 10.63, 13.86], [2.49, 4.75, 13.92], [2.98, 12.31, 14.28], [2.0, 2.06, 14.33], [2.49, 9.62, 14.69], [1.24, 3.74, 14.76], [0.0, 10.62, 15.17], [0.49, 8.04, 15.33], [3.88, 6.59, 15.56], [1.39, 0.12, 15.56], [0.49, 5.13, 15.8], [0.0, 2.55, 15.96], [1.24, 9.43, 16.37], [2.49, 3.56, 16.44], [2.0, 11.11, 16.79], [2.98, 0.86, 16.84], [2.49, 8.42, 17.2], [3.73, 2.54, 17.27], [4.98, 9.42, 17.68], [4.49, 6.85, 17.84], [1.1, 5.39, 18.07], [3.59, 11.85, 18.07], [4.49, 3.93, 18.31], [4.98, 1.35, 18.47], [3.73, 8.24, 18.88], [2.49, 2.36, 18.95], [2.98, 9.92, 19.3], [2.0, 12.59, 19.35], [2.49, 7.22, 19.71], [1.24, 1.34, 19.78], [0.0, 8.23, 20.19], [0.49, 5.65, 20.35], [3.88, 4.19, 20.58], [1.39, 10.65, 20.58], [0.49, 2.73, 20.82], [0.0, 0.15, 20.98], [1.24, 7.04, 21.39], [2.49, 1.16, 21.46], [2.0, 8.72, 21.82], [2.98, 11.39, 21.86], [2.49, 6.02, 22.22], [3.73, 0.15, 22.29], [4.98, 7.03, 22.7], [4.49, 4.45, 22.86], [1.1, 2.99, 23.1], [3.59, 9.46, 23.1], [4.49, 1.53, 23.33], [4.98, 11.88, 23.49], [3.73, 5.84, 23.9], [2.49, 12.89, 23.97], [2.98, 7.52, 24.33], [2.0, 10.19, 24.38], [2.49, 4.83, 24.73], [1.24, 11.88, 24.8], [0.02, 5.83, 25.17], [0.51, 3.22, 25.35], [3.86, 1.81, 25.55], [1.37, 8.22, 25.62], [0.49, 0.36, 25.86], [4.78, 10.69, 25.85], [1.23, 4.59, 26.42], [2.34, 11.71, 26.56], [2.0, 6.27, 26.88], [2.73, 9.05, 27.12], [2.36, 3.58, 27.38], [3.7, 10.7, 27.28], [4.84, 4.68, 27.57], [4.42, 1.99, 27.89], [1.08, 0.54, 27.99], [3.64, 6.82, 28.12], [4.57, 11.99, 28.23], [0.08, 9.39, 28.16], [3.74, 3.32, 29.01], [2.61, 10.67, 29.16], [2.93, 5.09, 29.39], [2.16, 7.7, 29.54], [2.76, 2.41, 30.1], [1.41, 9.36, 29.36], [0.22, 3.64, 30.02], [1.17, 5.57, 30.38], [0.62, 9.63, 30.88], [0.41, 11.79, 42.73], [2.5, 1.02, 42.67], [2.84, 1.02, 39.61], [4.97, 11.79, 39.65], [0.4, 3.14, 36.18], [2.55, 1.0, 36.06], [2.92, 1.02, 33.01], [0.04, 11.77, 33.11], [0.41, 3.17, 42.73], [2.5, 5.33, 42.67], [2.84, 5.32, 39.61], [4.97, 3.17, 39.65], [0.4, 7.47, 36.23], [2.51, 5.3, 36.19], [2.98, 5.3, 33.14], [0.08, 3.12, 33.13], [0.41, 7.48, 42.73], [2.5, 9.64, 42.67], [2.84, 9.63, 39.61], [4.97, 7.48, 39.65], [0.39, 11.8, 36.15], [2.52, 9.63, 36.17], [2.89, 9.64, 33.15], [0.04, 7.54, 33.21]], "relaxed_positions_A": [[4.63, 11.83, 7.67], [1.37, 10.03, 8.26], [4.54, 6.39, 8.67], [3.83, 12.74, 8.93], [1.85, 7.84, 8.69], [3.27, 1.35, 8.36], [1.91, 4.91, 9.1], [2.41, 11.7, 9.49], [1.03, 6.47, 9.51], [0.02, 0.12, 10.27], [0.46, 10.37, 10.22], [3.87, 8.92, 10.79], [1.39, 3.18, 10.13], [0.46, 7.53, 11.01], [0.18, 4.87, 11.06], [1.28, 11.81, 11.35], [2.71, 6.11, 11.34], [2.17, 0.42, 11.64], [2.92, 3.37, 11.72], [2.51, 10.71, 12.14], [3.77, 5.01, 12.21], [0.06, 11.78, 12.64], [4.51, 9.22, 12.83], [1.17, 7.69, 13.1], [3.56, 1.48, 12.95], [4.53, 6.3, 13.37], [4.95, 3.7, 13.49], [3.73, 10.63, 13.86], [2.49, 4.75, 13.92], [2.98, 12.31, 14.28], [2.0, 2.06, 14.33], [2.49, 9.62, 14.69], [1.24, 3.74, 14.76], [0.0, 10.62, 15.17], [0.49, 8.04, 15.33], [3.88, 6.59, 15.56], [1.39, 0.12, 15.56], [0.49, 5.13, 15.8], [0.0, 2.55, 15.96], [1.24, 9.43, 16.37], [2.49, 3.56, 16.44], [2.0, 11.11, 16.79], [2.98, 0.86, 16.84], [2.49, 8.42, 17.2], [3.73, 2.54, 17.27], [4.98, 9.42, 17.68], [4.49, 6.85, 17.84], [1.1, 5.39, 18.07], [3.59, 11.85, 18.07], [4.49, 3.93, 18.31], [4.98, 1.35, 18.47], [3.73, 8.24, 18.88], [2.49, 2.36, 18.95], [2.98, 9.92, 19.3], [2.0, 12.59, 19.35], [2.49, 7.22, 19.71], [1.24, 1.34, 19.78], [0.0, 8.23, 20.19], [0.49, 5.65, 20.35], [3.88, 4.19, 20.58], [1.39, 10.65, 20.58], [0.49, 2.73, 20.82], [0.0, 0.15, 20.98], [1.24, 7.04, 21.39], [2.49, 1.16, 21.46], [2.0, 8.72, 21.82], [2.98, 11.39, 21.86], [2.49, 6.02, 22.22], [3.73, 0.15, 22.29], [4.98, 7.03, 22.7], [4.49, 4.45, 22.86], [1.1, 2.99, 23.1], [3.59, 9.46, 23.1], [4.49, 1.53, 23.33], [4.98, 11.88, 23.49], [3.73, 5.84, 23.9], [2.49, 12.89, 23.97], [2.98, 7.52, 24.33], [2.0, 10.19, 24.38], [2.49, 4.83, 24.73], [1.24, 11.88, 24.8], [0.02, 5.84, 25.18], [0.5, 3.23, 25.33], [3.87, 1.82, 25.57], [1.38, 8.22, 25.63], [0.5, 0.37, 25.85], [4.78, 10.69, 25.84], [1.23, 4.6, 26.41], [2.34, 11.71, 26.55], [2.01, 6.28, 26.87], [2.72, 9.05, 27.13], [2.36, 3.57, 27.36], [3.71, 10.7, 27.29], [4.84, 4.69, 27.55], [4.44, 2.01, 27.84], [1.07, 0.55, 27.99], [3.63, 6.8, 28.15], [4.54, 12.03, 28.21], [0.06, 9.41, 28.17], [3.75, 3.33, 28.99], [2.62, 10.67, 29.16], [2.93, 5.08, 29.37], [2.14, 7.69, 29.54], [2.79, 2.39, 30.06], [1.42, 9.35, 29.36], [0.23, 3.65, 30.0], [1.22, 5.52, 30.52], [0.65, 9.65, 30.87], [0.38, 11.78, 42.71], [2.47, 1.0, 42.65], [2.81, 1.0, 39.59], [4.95, 11.77, 39.63], [0.38, 3.12, 36.25], [2.53, 1.0, 36.07], [2.92, 0.99, 32.97], [0.02, 11.76, 33.21], [0.38, 3.16, 42.71], [2.47, 5.31, 42.65], [2.81, 5.31, 39.59], [4.95, 3.15, 39.63], [0.38, 7.46, 36.27], [2.48, 5.3, 36.23], [2.99, 5.28, 33.17], [0.06, 3.08, 33.19], [0.38, 7.47, 42.71], [2.47, 9.62, 42.65], [2.81, 9.62, 39.59], [4.95, 7.46, 39.63], [0.4, 11.79, 36.26], [2.51, 9.62, 36.15], [2.9, 9.64, 33.11], [0.03, 7.52, 33.23]], "largest_force_eV_per_A": 0.023}, "notes_on_the_results": {"warnings": ["SnWO₄'s bare levels, and so the dipole, are those of its partly filled plane, and may be far from a real surface's. So may the line-up, where the crystals hardly bond.", "The Fermi level has reached r²SCAN's own conduction band, whose carriers hold it back, so the barriers are less sure. The edges are read just behind the relaxed atoms.", "Bi has few states at its Fermi level, which its faces, strain or doping can therefore move, and it's calculated without spin–orbit coupling.", "The joined cell has rearranged, moving an atom of O in SnWO₄ by 1.2 Å, and another search could end elsewhere.", "Alone, the slab of SnWO₄ has rearranged, moving an atom of O by 1.3 Å, much as in the joined cell. Its bare levels are that slab's, and the work is measured against it."]}, "run_times": ["structure search with the learned potential PET-MAD and D3 (132 atoms): 603 s on 16 vCPUs (AMD EPYC).", "r²SCAN+rVV10 potentials and edges of a bulk crystal in our DFT code (24 atoms): 9 s on 16 vCPUs (AMD EPYC).", "HSE06 band edges of a bulk crystal in our DFT code (24 atoms): 11 s on 60 vCPUs (AMD EPYC).", "r²SCAN+rVV10 relaxation of a slab in our DFT code, 7 runs (24 to 132 atoms): 37 to 497 s each on 16 vCPUs (AMD EPYC, Intel Xeon).", "r²SCAN+rVV10 single point of a slab in our DFT code, 6 runs (108 to 132 atoms): 197 to 600 s each on 60 vCPUs (AMD EPYC, Intel Xeon).", "r²SCAN+rVV10 single point of a slab in our DFT code (24 atoms): 56 s on 16 vCPUs (Intel Xeon)."]}